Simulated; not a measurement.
{"reaction": "MoOCl3 + H2O2 → MoO(OOH)Cl2 + HCl", "what": "Protolysis in the gas: the OOH of H2O2 takes the place of Cl on Mo, and that leaves with its H.", "about": "One reaction of two uncharged molecules in the gas. The first is a precursor for atomic layer or chemical vapour deposition, a fragment of one or the product of its earlier exchanges, and the other a co-reactant, etchant, by-product or radical that it may meet. Such reactions run where doses overlap, and are only analogues of those on a surface. The reaction was listed by rule, so the same pair may react faster in another way, and its molecules may never have been made. Each is taken as a monomer, though some, such as BH3 and many of Al's, dimerise. Formulas show which atoms are joined, and no multiple bonds.", "method": {"program": "PySCF 2.15.1, in Gaussian basis sets with density fitting. Elements beyond Kr have scalar-relativistic core potentials, and lighter ones no relativity.", "search": "The learned potential OrbMol-v2 searched each molecule's shapes, conformers and spins. It sought the path from random guesses with the bonds half made, and by drawing the free molecules together, and followed each saddle down on both sides. Isomers of one complex are taken to interconvert freely.", "structures": "The lowest few forms of each molecule and the lowest path's saddles were relaxed in ωB97X-D3(BJ), in def2-TZVP with def2-SVP on C and H. So were that path's intermediates, and the reactants' complex and the deepest one where the potential binds them by over 34 kJ/mol, in one whole spin. That functional also gave the harmonic vibrations (by finite differences), the dipoles, the Mayer bond orders and the Hirshfeld charges, whose free atoms are spherical, spin-restricted Hartree–Fock ones.", "energies": "Single points on those structures in def2-TZVPD, with no counterpoise correction. ωB97M-V is the main method, and each molecule has the spin that is lowest in it. Open shells are unrestricted, and so is a singlet saddle, pair's complex or molecule with a partly filled d shell, where ωB97X-D3(BJ) finds that lower. Those states were tested for stability only in that functional, from which the others start. The d⁰ molecules of Cr, Ru and Os were tested too, unless a doubt says otherwise, but are taken as open shells only where all four functionals prefer that by 8 kJ/mol or more, since exact exchange favours it. Other singlet molecules are restricted and untested. r²SCAN has no exact exchange, and usually puts barriers too low. Spin–orbit coupling is left out, but for the levels of free O, OH and halogen atoms, which are from separate first-order PBE0 runs in our DFT code.", "CCSD(T)": "On restricted Hartree–Fock orbitals with a frozen core, in def2-TZVPP, plus MP2's change on going to def2-QZVPP. It isn't extrapolated to a complete basis. Transition metals' outer s and p shells, and the d shells of Ga to Br and In to I, are correlated in these valence bases with no counterpoise correction, which overbinds their saddles and complexes (by up to 26 kJ/mol, or 39%, in a few tests in MP2).", "thermal_terms": "Ideal gases at 1 bar, of rigid rotors with unscaled harmonic vibrations, each in one conformer. The entropy of modes under about 100 cm⁻¹ is damped by Grimme's formula. All the methods share these terms.", "rates": "Transition-state theory from the free reactants over each saddle, with Eckart's tunnelling. That is in series with their meeting, as hard spheres 5 Å across, and with the products' parting, by detailed balance with such a meeting (or for a single product, with its falling apart at kT/h). They're forward rates, in the limit of high pressure, with any complex in a steady state. An error of 10 kJ/mol changes one eightfold at 300 °C. The shared entropies' error can be tenfold too, and isn't in the spread."}, "known_errors": ["Against measurements on small molecules, ωB97M-V missed three of our five marks. Its reaction enthalpies are off by 7 kJ/mol on average (8%) in 27 cases with no transition metal, which passed, and by 20 (24%) in 14 with one, which missed. Its 16 rates of abstraction are off threefold on average, which passed. Its 12 other rates are off twentyfold, and their changes between like cases by 106%, which missed. The worst are its only two of transition metals: Ti(NMe2)4 with NH3 is ten million times too slow, for no known reason, and Fe(CO)4 with H2, which changes spin, 20,000 times too fast. Its 20 activation energies are off by 7 kJ/mol (42%), which missed. In that order CCSD(T), which lacks that Ti case, is off by 6%, 16%, elevenfold, eightfold and 21%. Four more cases have no calculated rate. Nearly all the rates are of silanes and germanes, and none is of Mo, W, Ru, Rh or Ir, nor of an exchange between centres, a silylation, an addition to an oxo or a transfer of O.", "In 47 random cases with a rate, most of them small, a separate search from other random starts gave one over ten times higher in 1 (2%), by 300,000 times, and over ten times lower in 2.", "DFT refines only the potential's lowest saddle for a stage, unless that fails. "], "molecules": {"MoOCl3": {"spin": "doublet", "reacting_bonds": ["Mo–Cl 2.24 Å, order 1.09"], "charges_e": ["Mo +0.76"], "dipole_D": 0.93, "symmetry_number": 1}, "H2O2": {"spin": "singlet", "reacting_bonds": ["H–O 0.97 Å, order 0.98"], "dipole_D": 1.85, "symmetry_number": 2}, "MoO(OOH)Cl2": {"spin": "doublet", "reacting_bonds": ["Mo–O 1.95 Å, order 0.75; summed over that group's 2 donor atoms, 1.16"], "charges_e": ["Mo +0.77"], "dipole_D": 3.34, "symmetry_number": 1}, "HCl": {"spin": "singlet", "reacting_bonds": ["H–Cl 1.28 Å, order 0.99"], "dipole_D": 1.26, "symmetry_number": 1}}, "reaction_enthalpy_at_298_K_kJ_mol": {"ωB97M-V": -19.4, "PW6B95-D3(BJ)": -12.1, "PBE0-D3(BJ)": -10.2, "r²SCAN-D4": -21.4, "CCSD(T)": -21.6, "range": "11.4 kJ/mol, 67% of their mean size", "signs": "agree"}, "of_which_zero_point_kJ_mol": -7.0, "reaction_entropy_at_298_K_J_mol_K": -33.7, "ωB97M-V_reaction_free_energy_at_1_bar_kJ_mol": {"100 °C": -7.2, "200 °C": -4.5, "300 °C": -2.0, "400 °C": 0.3}, "paths": [{"whole_spin": "doublet", "tries": 216, "path": "The lowest that one search found. A lower one may exist.", "another_search": "Those tries were in two searches, of which the other gave a fall through the same pass as a saddle here, and so only a ceiling on this rate.", "stages": [{"saddle_between": "the reactants' complex and the products' complex, by descents in DFT", "imaginary_mode_cm-1": "447i", "enthalpy_over_the_free_reactants_at_298_K_kJ_mol": {"ωB97M-V": -9.8, "PW6B95-D3(BJ)": -2.8, "PBE0-D3(BJ)": -6.2, "r²SCAN-D4": -21.5, "CCSD(T)": -13.0, "range": "18.7 kJ/mol, 175% of their mean size", "signs": "agree"}, "of_which_zero_point_kJ_mol": -5.1, "entropy_at_298_K_J_mol_K": -183.9, "parting": ["Mo–Cl 2.57 Å, order 0.52", "H–O 1.52 Å, order 0.19"], "forming": ["Mo–O 2.05 Å, order 0.59; summed over that group's 2 donor atoms, 0.82", "H–Cl 1.39 Å, order 0.73"], "charge_on_the_first_reactants_atoms_e": 0.0, "spin_on_them": 0.96, "structure_Å": "Mo 0.00 0.00 0.00; Cl 0.05 1.35 2.19; Cl 0.26 -1.93 1.17; Cl -0.92 -1.01 -1.84; O 1.44 0.52 -0.58; O -2.29 0.41 0.51; H -2.77 0.09 -0.27; O -1.45 1.44 -0.06; H -0.86 1.85 1.28"}], "lowest_complexes_found": [{"what": "the reactants' complex", "enthalpy_over_the_free_reactants_at_298_K_kJ_mol": {"ωB97M-V": -84.9, "PW6B95-D3(BJ)": -77.1, "PBE0-D3(BJ)": -80.8, "r²SCAN-D4": -84.2, "range": "7.8 kJ/mol, 10% of their mean size", "signs": "agree"}, "entropy_at_298_K_J_mol_K": -175.2, "parting": ["Mo–Cl 2.31 Å, order 0.91", "H–O 0.99 Å, order 0.92"], "forming": ["Mo–O 2.22 Å, order 0.32; summed over that group's 2 donor atoms, 0.35", "H–Cl 2.18 Å, order 0.10"], "charge_on_the_first_reactants_atoms_e": -0.14, "spin_on_them": 0.99}]}], "rates": {"°C": [100, 200, 300, 400], "log10_rate_constant_cm3_per_molecule_and_s": {"ωB97M-V": [-14.6, -14.7, -14.7, -14.6], "PW6B95-D3(BJ)": [-15.6, -15.4, -15.3, -15.2], "PBE0-D3(BJ)": [-15.1, -15.1, -15.0, -14.9], "r²SCAN-D4": [-13.0, -13.4, -13.6, -13.7], "CCSD(T)": [-14.2, -14.3, -14.4, -14.4], "range": [2.6, 2.0, 1.7, 1.5]}, "ωB97M-V_log10_chance_per_collision": [-5.2, -5.3, -5.4, -5.4], "ωB97M-V_limited_at_300_°C_by": "a saddle", "ωB97M-V_tunnelling_factor_at_the_highest_saddle": [1.0, 1.0, 1.0, 1.0]}, "doubts": ["Some of these results are doubtful; see the notes after them."], "notes_on_the_results": {"doubts": ["Its highest saddle lies below the free reactants in electronic energy, where transition-state theory overstates the rate. No barrier was sought on the way into the complex before it."]}, "run_times": ["search over shapes, conformers and spins, with the learned potential OrbMol-v2, 4 runs (2 to 7 atoms): 10 to 30 s each on 4 vCPUs (AMD EPYC).", "ωB97X-D3(BJ) relaxations and vibrations, and single points in four functionals, in PySCF, 2 runs (5 to 7 atoms): 859 to 1,808 s each on 16 vCPUs (AMD EPYC, Intel Xeon).", "ωB97X-D3(BJ) relaxations and vibrations, and single points in four functionals, in PySCF, 2 runs (2 to 4 atoms): 8 to 23 s each on 4 vCPUs (AMD EPYC).", "search for a reaction's path, with the learned potential OrbMol-v2, 2 runs (9 atoms): 196 to 384 s each on 16 vCPUs (AMD EPYC).", "ωB97X-D3(BJ) saddle search and vibrations, and single points in four functionals, in PySCF (9 atoms): 2,841 s on 8 vCPUs (AMD EPYC).", "ωB97X-D3(BJ) relaxation of a complex, its vibrations, and single points in four functionals, in PySCF, 2 runs (9 atoms): 1,072 to 1,458 s each on 8 vCPUs (AMD EPYC, Intel Xeon).", "CCSD(T) in a triple-zeta basis, and MP2 in that and a quadruple-zeta one, in PySCF (9 atoms): 6,894 s on 32 vCPUs (Intel Xeon).", "ωB97X-D3(BJ) single points along a path, in PySCF (9 atoms): 788 s on 8 vCPUs (AMD EPYC).", "CCSD(T) in a triple-zeta basis, and MP2 in that and a quadruple-zeta one, in PySCF, 2 runs (5 to 7 atoms): 1,049 to 4,054 s each on 16 vCPUs (AMD EPYC).", "CCSD(T) in a triple-zeta basis, and MP2 in that and a quadruple-zeta one, in PySCF, 2 runs (2 to 4 atoms): 4 to 10 s each on 4 vCPUs (AMD EPYC)."]}